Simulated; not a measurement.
{"material": "P2₁/c Ba₂TiO₄(001) on Immm Li₂PdO₂(001)", "family": "junctions of semiconductors and insulators", "design": {"substrate": "Li2PdO2", "film": "Ba2TiO4", "fit": 1}, "method": "One abrupt interface between two stoichiometric slabs in vacuum, at 0 K, with the film strained to the substrate. Indices are on the axes of each space group's standard setting. Each crystal was relaxed beforehand in r²SCAN+rVV10 in VASP. The learned potential PET-MAD ranked its faces and endings, and with D3 chose the arrangement, and but for magnetic metals and some other magnets set the film's thinning and inner displacements and each slab's far face, which DFT holds as they are. r²SCAN+rVV10 in our DFT code (PAW, 480 eV, dipole correction) relaxed up to 6 Å on each side of the interface, and the same atoms of each slab alone, for up to three pairs of endings. The values are those of the pair with the highest work of separation less the cost of its two cuts, which is the potential's less what the bare slabs gain in DFT. Band edges are those of the unstrained bulk crystals in HSE06, plus any spin–orbit shift from r²SCAN in VASP, lined up by the atoms' potentials in each slab's middle, and followed to the interface along any field there.", "check_against_measurements": {"summary": "The valence offsets were compared with published measurements on 103 pairs, whatever face was measured, and the conduction offsets on 40, many of them derived from measured gaps. They were 0.91 and 0.93 eV off (root mean square). Half of the valence offsets were within 0.38 eV, but 19 missed by over 1 eV, and the worst by 3.9 eV. Sorted afterwards, those with a face that is said to be made neutral by a partly filled plane, or with a warning of a field, did no better than predicting no change, and those with a gap of over 6 eV were about 1.2 eV off. The work and the dipole are unchecked. About a fifth of the library was added after this comparison: most of its magnets, ordered alloys and semimetals, every crystal of over 24 atoms, and those with Pr, Nd or a noble gas.", "properties": {"valence offset": {"bar": "missed, with a mean error in a change of 0.92 eV, against a bar of 0.35 and 1.76 for predicting no change", "least_change_taken_as_resolved": "0.95 eV"}, "conduction offset": {"bar": "missed, with a mean error in a change of 0.70 eV, against a bar of 0.35 and 1.42 for predicting no change", "least_change_taken_as_resolved": "0.95 eV"}}}, "known_limit": "Our DFT code often warns that a k-mesh, which is shifted off Γ, lacks the crystal's symmetry. For 107 bulk crystals with that warning, the HSE06 gaps were within 0.1 eV of VASP's. Its effect on the slabs is untested.", "warnings": ["Only those faces of Ba₂TiO₄ that have small cells were tried, so it may have one of lower energy.", "Nothing tests how far the two crystals would react in time, or whether this interface could be grown. Other faces, endings or oxygen contents can give very different values."], "substrate": {"formula": "Li2PdO2", "space_group": "Immm", "lattice_lengths_A": [2.988, 3.732, 9.159], "face": "(001)", "cells_in_the_ending": 1, "outer_planes_before_relaxing": "Li, O at 0.4 Å, Pd at 1.8 Å", "on_the_relaxed_bare_face": "each element's outermost atom lies at a depth of 0.0 Å for Li, 0.2 Å for O and 1.5 Å for Pd", "hse06_gap_eV": 3.25, "r2scan_rvv10_gap_without_spin_orbit_coupling_eV": 1.61, "spin_orbit_coupling_included": true, "bare_ionisation_energy_eV": 5.12, "bare_electron_affinity_eV": 1.88}, "film": {"formula": "Ba2TiO4", "space_group": "P2_1/c", "lattice_lengths_A": [6.095, 7.654, 11.82], "face": "(001)", "cells_in_the_ending": 1, "outer_planes_before_relaxing": "BaO, O at 0.6 Å, BaTiO₂ at 1.3 Å, BaTiO₂ at 2.9 Å", "on_the_relaxed_bare_face": "each element's outermost atom lies at a depth of 0.0 Å for Ba, 0.4 Å for O and 1.2 Å for Ti", "note": "The lattice lengths are the unstrained crystal's, and the bare levels the strained film's.", "hse06_gap_eV": 5.76, "r2scan_rvv10_gap_without_spin_orbit_coupling_eV": 4.77, "spin_orbit_coupling_included": true, "bare_ionisation_energy_eV": 5.27, "bare_electron_affinity_eV": -0.5}, "fit": "1 cell of Ba₂TiO₄(001) on 4 of Li₂PdO₂(001), with [100] along [100], in 44.6 Å² and 156 atoms; the film is strained by −1.9% and −2.5% in the plane and +2.2% along its normal", "values": {"valence_offset_eV": -0.31, "conduction_offset_eV": 2.21, "work_of_separation_J_per_m2": 0.92, "shortest_distance_across_A": 1.86, "interface_dipole_eV": -0.17, "alignment": "straddling (type I), with the lower conduction edge in Li₂PdO₂ and the higher valence edge in Li₂PdO₂"}, "standard_errors": {}, "definitions": {"valence_offset_eV": "The film's valence edge less the substrate's.", "conduction_offset_eV": "The film's conduction edge less the substrate's.", "work_of_separation_J_per_m2": "The energy to part the interface into two relaxed slabs, with the film still strained.", "shortest_distance_across_A": "The shortest distance between an atom of the substrate and one of the film.", "interface_dipole_eV": "How far joining raises the film's levels against the substrate's, from where a common vacuum level puts them."}, "search": ["the learned potential PET-MAD, with D3's dispersion, relaxed 32 placings, and has a work of separation of 1.12 J/m² for this one", "Li₂PdO₂ ends, before relaxing and in one cell of its face, in Li, O at 0.4 Å, Pd at 1.8 Å", "Ba₂TiO₄ ends, before relaxing and in one cell of its face, in BaO, O at 0.6 Å, BaTiO₂ at 1.3 Å, BaTiO₂ at 2.9 Å"], "other_endings": [], "bonding": "shortest distance across 1.86 Å (O–Li, the film's atom first); contacts within 1.17 times their covalent radii and 0.7 Å of both atoms' shortest: O–Li 4.5 per nm² at 1.86–1.88 Å, Ba–O 4.5 per nm² at 2.71–2.77 Å, Ba–Li 4.5 per nm² at 3.15–3.17 Å", "structure": {"cell_A": [[5.977, 0.0, 0.0], [0.0, 7.464, 0.0], [0.0, 0.0, 57.6]], "symbols": "Li O Pd O Li Li O Pd O Li Li O Pd O Li Li O Pd O Li Li O Pd O Li Li O Pd O Li Li O Pd O Li Li O Pd O Li Li O Pd O Li Li O Pd O Li Li O Pd O Li Li O Pd O Li Li O Pd O Li Li O Pd O Li Li O Pd O Li Li O Pd O Li Li O Pd O Li Li O Pd O Li Li O Pd O Li Li O Pd O Li Ba O O Ti Ba O O O O Ba Ti O O Ba Ba O O Ti Ba O O O O Ba Ti O O Ba Ba O O Ti Ba O O O O Ba Ti O O Ba Ba O O Ti Ba O O O O Ba Ti O O Ba", "substrate_atoms": 100, "positions_from_the_learned_potential_A": [[1.49, 1.86, 7.14], [1.49, 7.46, 7.27], [5.98, 7.46, 8.63], [1.49, 3.73, 10.03], [1.49, 1.86, 10.49], [0.0, 7.46, 11.38], [0.0, 1.86, 11.83], [1.49, 1.87, 13.21], [0.0, 1.87, 14.6], [0.0, 3.73, 15.05], [1.49, 1.87, 15.96], [1.49, 0.0, 16.41], [0.0, 0.0, 17.79], [1.49, 3.73, 19.18], [1.49, 1.87, 19.63], [2.99, 0.0, 20.54], [2.99, 1.87, 20.99], [1.49, 1.87, 22.37], [0.0, 1.89, 23.76], [0.01, 3.73, 24.26], [1.5, 1.88, 25.08], [1.48, 0.01, 25.51], [5.97, 0.08, 26.9], [1.48, 3.87, 28.41], [1.52, 1.98, 28.92], [1.49, 5.59, 7.14], [1.49, 3.72, 7.27], [5.98, 3.73, 8.63], [1.49, 7.46, 10.03], [1.49, 5.59, 10.49], [0.0, 3.73, 11.38], [0.0, 5.59, 11.83], [1.49, 5.6, 13.21], [0.0, 5.6, 14.6], [0.0, 7.46, 15.05], [1.49, 5.6, 15.96], [1.49, 3.73, 16.41], [0.0, 3.73, 17.79], [1.49, 7.46, 19.18], [1.49, 5.6, 19.63], [2.99, 3.73, 20.54], [2.99, 5.6, 20.99], [1.49, 5.6, 22.37], [5.98, 5.58, 23.76], [0.0, 0.0, 24.17], [1.5, 5.6, 25.05], [1.51, 3.73, 25.63], [0.01, 3.74, 27.03], [1.49, 0.08, 28.24], [1.41, 5.67, 27.94], [4.48, 1.86, 7.14], [4.48, 7.46, 7.27], [2.99, 7.46, 8.63], [4.48, 3.73, 10.03], [4.48, 1.86, 10.49], [2.99, 7.46, 11.38], [2.99, 1.86, 11.83], [4.48, 1.87, 13.21], [2.99, 1.87, 14.6], [2.99, 3.73, 15.05], [4.48, 1.87, 15.96], [4.48, 0.0, 16.41], [2.99, 0.0, 17.79], [4.48, 3.73, 19.18], [4.48, 1.87, 19.63], [5.98, 0.0, 20.54], [5.98, 1.87, 20.99], [4.48, 1.87, 22.37], [2.99, 1.88, 23.76], [3.0, 3.73, 24.26], [4.48, 1.87, 25.08], [4.48, 0.0, 25.51], [2.98, 0.05, 26.88], [4.52, 3.83, 28.4], [4.46, 1.93, 28.86], [4.48, 5.59, 7.14], [4.48, 3.72, 7.27], [2.99, 3.73, 8.63], [4.48, 7.46, 10.03], [4.48, 5.59, 10.49], [2.99, 3.73, 11.38], [2.99, 5.59, 11.83], [4.48, 5.6, 13.21], [2.99, 5.6, 14.6], [2.99, 7.46, 15.05], [4.48, 5.6, 15.96], [4.48, 3.73, 16.41], [2.99, 3.73, 17.79], [4.48, 7.46, 19.18], [4.48, 5.6, 19.63], [5.98, 3.73, 20.54], [5.98, 5.6, 20.99], [4.48, 5.6, 22.37], [2.99, 5.58, 23.76], [2.99, 0.0, 24.16], [4.49, 5.59, 25.06], [4.48, 3.71, 25.63], [3.0, 3.76, 27.05], [4.46, 0.05, 28.24], [4.57, 5.65, 27.99], [4.12, 3.34, 50.46], [2.52, 5.22, 50.01], [5.53, 5.49, 49.91], [1.0, 4.63, 49.28], [0.94, 0.36, 49.25], [3.53, 0.98, 49.29], [0.72, 2.85, 49.52], [4.16, 3.31, 47.75], [1.16, 5.3, 47.57], [3.9, 5.79, 47.71], [3.85, 1.54, 47.61], [5.35, 0.69, 47.03], [2.46, 1.08, 46.53], [0.63, 3.06, 46.29], [0.84, 6.8, 45.19], [5.05, 4.8, 45.09], [2.14, 4.4, 44.56], [3.68, 5.16, 43.96], [3.52, 1.92, 43.9], [0.2, 1.68, 43.85], [3.42, 6.91, 43.79], [0.75, 6.65, 42.36], [3.96, 4.41, 42.31], [0.64, 4.17, 42.25], [0.48, 0.94, 42.2], [2.02, 1.71, 41.6], [5.09, 1.29, 41.07], [3.32, 6.76, 40.97], [3.52, 3.03, 39.83], [1.76, 5.02, 39.73], [4.83, 5.43, 39.21], [0.39, 4.67, 38.61], [0.22, 0.44, 38.55], [2.88, 0.68, 38.49], [0.12, 2.92, 38.43], [3.43, 3.17, 37.0], [0.67, 5.42, 36.95], [3.33, 5.65, 36.9], [3.16, 1.42, 36.84], [4.7, 0.65, 36.24], [1.79, 1.07, 35.72], [0.03, 3.06, 35.61], [0.22, 6.78, 34.46], [4.31, 4.87, 34.51], [1.48, 4.4, 33.78], [3.02, 5.24, 33.29], [2.94, 2.05, 33.07], [5.76, 1.6, 33.16], [2.7, 7.0, 33.06], [0.01, 6.59, 31.38], [3.42, 4.57, 31.67], [5.96, 4.11, 31.17], [5.9, 0.93, 31.48], [1.41, 1.7, 30.78], [4.43, 1.6, 30.7], [2.93, 6.89, 30.41]], "relaxed_positions_A": [[1.49, 1.86, 7.14], [1.49, 7.46, 7.27], [5.98, 7.46, 8.63], [1.49, 3.73, 10.03], [1.49, 1.86, 10.49], [0.0, 7.46, 11.38], [0.0, 1.86, 11.83], [1.49, 1.87, 13.21], [0.0, 1.87, 14.6], [0.0, 3.73, 15.05], [1.49, 1.87, 15.96], [1.49, 0.0, 16.41], [0.0, 0.0, 17.79], [1.49, 3.73, 19.18], [1.49, 1.87, 19.63], [2.99, 0.0, 20.54], [2.99, 1.87, 20.99], [1.49, 1.87, 22.37], [0.0, 1.88, 23.76], [0.0, 3.73, 24.26], [1.5, 1.88, 25.1], [1.48, 0.02, 25.54], [5.97, 0.08, 26.94], [1.48, 3.8, 28.4], [1.51, 1.97, 29.04], [1.49, 5.59, 7.14], [1.49, 3.72, 7.27], [5.98, 3.73, 8.63], [1.49, 7.46, 10.03], [1.49, 5.59, 10.49], [0.0, 3.73, 11.38], [0.0, 5.59, 11.83], [1.49, 5.6, 13.21], [0.0, 5.6, 14.6], [0.0, 7.46, 15.05], [1.49, 5.6, 15.96], [1.49, 3.73, 16.41], [0.0, 3.73, 17.79], [1.49, 7.46, 19.18], [1.49, 5.6, 19.63], [2.99, 3.73, 20.54], [2.99, 5.6, 20.99], [1.49, 5.6, 22.37], [5.98, 5.59, 23.76], [-0.0, 0.0, 24.2], [1.5, 5.6, 25.09], [1.51, 3.73, 25.62], [0.01, 3.7, 27.01], [1.5, 0.06, 28.3], [1.41, 5.63, 28.05], [4.48, 1.86, 7.14], [4.48, 7.46, 7.27], [2.99, 7.46, 8.63], [4.48, 3.73, 10.03], [4.48, 1.86, 10.49], [2.99, 7.46, 11.38], [2.99, 1.86, 11.83], [4.48, 1.87, 13.21], [2.99, 1.87, 14.6], [2.99, 3.73, 15.05], [4.48, 1.87, 15.96], [4.48, 0.0, 16.41], [2.99, 0.0, 17.79], [4.48, 3.73, 19.18], [4.48, 1.87, 19.63], [5.98, 0.0, 20.54], [5.98, 1.87, 20.99], [4.48, 1.87, 22.37], [2.99, 1.88, 23.76], [2.99, 3.73, 24.26], [4.48, 1.87, 25.1], [4.49, 0.01, 25.54], [2.98, 0.05, 26.93], [4.51, 3.76, 28.39], [4.47, 1.92, 28.98], [4.48, 5.59, 7.14], [4.48, 3.72, 7.27], [2.99, 3.73, 8.63], [4.48, 7.46, 10.03], [4.48, 5.59, 10.49], [2.99, 3.73, 11.38], [2.99, 5.59, 11.83], [4.48, 5.6, 13.21], [2.99, 5.6, 14.6], [2.99, 7.46, 15.05], [4.48, 5.6, 15.96], [4.48, 3.73, 16.41], [2.99, 3.73, 17.79], [4.48, 7.46, 19.18], [4.48, 5.6, 19.63], [5.98, 3.73, 20.54], [5.98, 5.6, 20.99], [4.48, 5.6, 22.37], [2.99, 5.59, 23.76], [2.99, 0.0, 24.2], [4.48, 5.59, 25.1], [4.48, 3.72, 25.62], [2.99, 3.73, 27.04], [4.47, 0.03, 28.29], [4.59, 5.61, 28.13], [4.13, 3.32, 50.56], [2.53, 5.2, 50.12], [5.54, 5.47, 50.01], [1.01, 4.61, 49.38], [0.95, 0.34, 49.36], [3.54, 0.95, 49.39], [0.73, 2.83, 49.62], [4.17, 3.29, 47.86], [1.17, 5.28, 47.67], [3.92, 5.77, 47.81], [3.86, 1.52, 47.72], [5.36, 0.67, 47.14], [2.47, 1.06, 46.64], [0.64, 3.04, 46.39], [0.85, 6.78, 45.29], [5.06, 4.78, 45.19], [2.15, 4.37, 44.66], [3.69, 5.14, 44.07], [3.53, 1.9, 44.01], [0.21, 1.66, 43.95], [3.43, 6.89, 43.9], [0.76, 6.63, 42.46], [3.97, 4.39, 42.41], [0.65, 4.15, 42.36], [0.49, 0.92, 42.3], [2.03, 1.69, 41.7], [5.1, 1.27, 41.17], [3.33, 6.74, 41.07], [3.54, 3.01, 39.94], [1.77, 5.0, 39.83], [4.84, 5.41, 39.31], [0.4, 4.65, 38.71], [0.23, 0.42, 38.65], [2.89, 0.66, 38.6], [0.13, 2.9, 38.54], [3.44, 3.15, 37.11], [0.68, 5.4, 37.06], [3.34, 5.63, 37.0], [3.17, 1.4, 36.94], [4.71, 0.63, 36.35], [1.8, 1.05, 35.82], [0.04, 3.04, 35.72], [0.23, 6.76, 34.61], [4.36, 4.8, 34.53], [1.48, 4.37, 33.86], [3.02, 5.2, 33.37], [2.95, 2.0, 33.22], [5.76, 1.57, 33.28], [2.71, 6.96, 33.17], [0.01, 6.57, 31.44], [3.38, 4.56, 31.73], [5.96, 4.07, 31.51], [5.9, 0.9, 31.58], [1.41, 1.68, 30.89], [4.42, 1.58, 30.81], [2.93, 6.88, 30.51]], "largest_force_eV_per_A": 0.035}, "run_times": ["structure search with the learned potential PET-MAD and D3 (156 atoms): 395 s on 16 vCPUs (AMD EPYC).", "r²SCAN+rVV10 potentials and edges of a bulk crystal in our DFT code, 2 runs (5 to 28 atoms): 11 to 15 s each on 16 vCPUs (AMD EPYC, Intel Xeon).", "HSE06 band edges of a bulk crystal in our DFT code (5 atoms): 6 s on 16 vCPUs (AMD EPYC).", "HSE06 band edges of a bulk crystal in our DFT code (28 atoms): 9 s on 60 vCPUs (AMD EPYC).", "r²SCAN+rVV10 relaxation of a slab in our DFT code, 3 runs (56 to 156 atoms): 40 to 524 s each on 16 vCPUs (AMD EPYC).", "r²SCAN+rVV10 single point of a slab in our DFT code, 3 runs (56 to 156 atoms): 35 to 208 s each on 16 vCPUs (AMD EPYC)."]}